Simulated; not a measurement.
{"material": "amorphous Al₆₁Si₃₁Sr₈ oxide", "family": "silicate, aluminate and oxynitride glasses", "design": {"Al": 61, "Mg": 0, "Sr": 8, "La": 0, "Y": 0, "Sc": 0, "Ta": 0, "Ti": 0, "nitrogen": 0}, "nominal_atomic_percent": {"Al": 23.33, "Si": 11.86, "Sr": 3.06, "O": 61.76}, "method": "One small cell of this glass, which a learned potential quenched from the melt. r²SCAN in the DFT code relaxed the atoms without spin, in a cell whose volume the potential had set, and HSE06 was run on the result. A gap lies between a cell's highest filled and lowest empty levels at Γ, so tail and defect states count. The formation energy is from the elements' crystals and O₂ and N₂ molecules, with no correction. The quench is many orders of magnitude faster than any real melt's, and the glass has no hydrogen or pores, so a deposited film may be denser or lighter. This composition may crystallise or unmix when it is really melted.", "check_against_measurements": "None of these values has been checked against measurements.", "atoms_in_the_cell": {"Al": 18, "O": 47, "Si": 9, "Sr": 2}, "shows_crystalline_order": false, "formation_energy_ev_per_atom": -3.075, "r2scan_gap_ev": 4.146, "hse06_gap_ev": 5.243, "relaxation": {"converged": true, "steps": 7, "energy_change_ev": -0.066, "largest_force_left_ev_per_angstrom": 0.016}, "structure_from_the_learned_potential": {"cubic_cell_side_angstrom": 9.968, "positions_angstrom": {"Al": [[9.215, 9.445, 5.321], [6.502, 8.308, 6.238], [1.187, 7.515, 8.732], [0.379, 4.977, 3.95], [4.542, 5.082, 1.646], [0.727, 2.453, 1.82], [5.503, 9.57, 2.205], [5.409, 2.544, 9.71], [8.817, 0.219, 2.327], [8.203, 2.138, 9.869], [6.798, 0.997, 4.474], [9.435, 2.302, 4.561], [3.24, 4.424, 4.471], [2.8, 6.264, 6.136], [2.402, 6.912, 3.13], [9.709, 7.03, 1.43], [2.107, 4.941, 0.002], [3.355, 2.036, 1.155]], "O": [[7.429, 9.678, 5.566], [6.915, 7.985, 7.93], [9.561, 0.602, 3.918], [7.725, 2.462, 4.619], [1.486, 1.639, 8.214], [3.381, 5.411, 3.011], [7.868, 5.58, 8.022], [2.438, 7.0, 7.645], [8.735, 5.286, 4.504], [8.243, 7.118, 0.256], [1.706, 5.199, 5.08], [5.313, 1.63, 5.076], [8.122, 7.014, 2.555], [5.99, 5.756, 2.377], [6.21, 5.889, 9.946], [2.313, 4.17, 8.398], [0.167, 2.602, 6.097], [4.364, 0.662, 1.506], [1.932, 3.437, 1.042], [1.886, 8.851, 9.698], [9.359, 7.871, 4.657], [0.753, 6.255, 2.756], [5.953, 8.184, 1.202], [9.199, 1.639, 1.32], [3.466, 2.423, 6.682], [8.066, 3.895, 0.153], [3.048, 0.24, 5.151], [2.879, 7.551, 4.79], [4.764, 8.51, 6.351], [7.106, 0.251, 2.823], [0.848, 6.283, 0.1], [4.686, 3.361, 1.211], [6.908, 6.963, 5.166], [3.531, 5.851, 0.432], [4.963, 8.978, 3.78], [3.741, 2.056, 9.268], [0.001, 8.912, 1.609], [5.994, 3.719, 8.47], [3.152, 2.739, 4.097], [0.083, 0.058, 6.672], [6.656, 1.418, 0.011], [9.584, 7.67, 8.036], [4.161, 5.177, 5.761], [0.302, 3.3, 3.325], [8.903, 1.815, 8.35], [1.78, 0.983, 1.582], [2.493, 8.384, 2.232]], "Si": [[8.172, 7.149, 8.526], [2.721, 2.647, 8.101], [7.068, 4.714, 9.177], [3.724, 1.724, 5.236], [3.926, 8.841, 4.984], [6.784, 6.785, 1.374], [8.225, 6.808, 4.24], [1.636, 9.319, 1.261], [0.122, 1.526, 7.327]], "Sr": [[4.429, 7.832, 9.115], [6.559, 4.345, 5.824]]}}, "structure_relaxed_by_dft": {"cubic_cell_side_angstrom": 9.968, "positions_angstrom": {"Al": [[9.232, 9.44, 5.333], [6.497, 8.312, 6.225], [1.169, 7.528, 8.721], [0.377, 4.978, 3.936], [4.548, 5.093, 1.628], [0.72, 2.444, 1.797], [5.514, 9.572, 2.21], [5.414, 2.536, 9.711], [8.816, 0.225, 2.339], [8.193, 2.147, 9.846], [6.82, 1.008, 4.499], [9.445, 2.304, 4.563], [3.241, 4.426, 4.481], [2.78, 6.259, 6.139], [2.414, 6.895, 3.109], [9.694, 7.022, 1.413], [2.111, 4.959, 9.959], [3.359, 2.04, 1.161]], "O": [[7.443, 9.669, 5.564], [6.901, 7.978, 7.921], [9.559, 0.605, 3.928], [7.739, 2.477, 4.65], [1.466, 1.656, 8.238], [3.382, 5.389, 3.008], [7.867, 5.571, 8.042], [2.432, 7.008, 7.647], [8.733, 5.283, 4.492], [8.227, 7.121, 0.247], [1.702, 5.197, 5.07], [5.322, 1.601, 5.094], [8.118, 7.019, 2.558], [5.967, 5.793, 2.4], [6.192, 5.87, 0.016], [2.36, 4.165, 8.409], [0.221, 2.597, 6.077], [4.376, 0.689, 1.552], [1.93, 3.434, 1.031], [1.863, 8.87, 9.681], [9.362, 7.861, 4.673], [0.754, 6.243, 2.731], [5.967, 8.198, 1.191], [9.196, 1.629, 1.301], [3.457, 2.415, 6.685], [8.064, 3.903, 0.179], [3.055, 0.236, 5.14], [2.865, 7.548, 4.78], [4.757, 8.504, 6.34], [7.111, 0.259, 2.835], [0.831, 6.291, 0.08], [4.679, 3.368, 1.2], [6.915, 6.948, 5.178], [3.518, 5.884, 0.44], [4.968, 8.938, 3.768], [3.749, 2.016, 9.271], [9.951, 8.907, 1.605], [6.004, 3.723, 8.489], [3.193, 2.743, 4.112], [0.085, 0.072, 6.684], [6.658, 1.413, 0.01], [9.564, 7.663, 8.017], [4.155, 5.191, 5.767], [0.309, 3.294, 3.314], [8.874, 1.879, 8.3], [1.78, 0.974, 1.57], [2.486, 8.364, 2.204]], "Si": [[8.156, 7.143, 8.514], [2.732, 2.63, 8.115], [7.064, 4.72, 9.2], [3.733, 1.714, 5.248], [3.923, 8.832, 4.968], [6.776, 6.789, 1.388], [8.226, 6.804, 4.25], [1.622, 9.314, 1.251], [0.126, 1.551, 7.325]], "Sr": [[4.443, 7.829, 9.1], [6.574, 4.338, 5.875]]}}, "run_times": ["a learned potential's quench at 7 K/ps in LAMMPS, 4 melts to a run, 4 runs (397 to 403 atoms): 2,850 to 2,898 s each on 4 vCPUs (Intel Xeon).", "a learned potential's quench of 6 small cells in LAMMPS (78 atoms): 244 s on 4 vCPUs (AMD EPYC).", "r²SCAN relaxation, 6 runs (76 to 79 atoms): 23 to 36 s each on 16 vCPUs (Intel Xeon).", "r²SCAN single point, 6 runs (76 to 79 atoms): 7 to 15 s each on 16 vCPUs (Intel Xeon).", "HSE06 single point, 6 runs (76 to 79 atoms): 20 to 32 s each on 16 vCPUs (AMD EPYC, Intel Xeon)."]}